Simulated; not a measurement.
{"series": "Thermal ALD on hexagonal MoSi₂(10-11) with Si2H6", "what_changes": "the metal's precursor", "about": "These values are gathered from the members' own records, and the series may have further members that aren't given here. A pair of members is compared in the methods that have both. The methods disagree on it if two put it in opposite orders, each by more than any stated margin, and it's otherwise too close to tell if one is within that margin. Signs are counted likewise. A percentage is null where the mean size is within the margin. Agreement between methods doesn't show that they're right.", "quantities": [{"quantity": "the lowest temperature at which the film grows, limited or not, in K", "methods_and_checks": ["Our own mean-field simulations of thermal ALD on one face of the film, every 25 °C from 50 to 650 °C, with rate constants from plane-wave DFT: rev-vdW-DF2's structures and vibrations, and each functional's single points. Doses are 10 Pa of the precursor for 2 s and 100 Pa of each co-reactant for 10 s. optB88-vdW is close kin to rev-vdW-DF2, and RPBE has no dispersion, which can give a molecule a false barrier to landing. The model has only the film's own surface and buries free carbon only where a quantity says so, so it can miss the decomposition that ends a real window. It assumes that by-products never return, so that an uphill cycle can run, that a dose of Si or B limits itself, and that just one layer of a compound film can react in a cycle, and mixes freely. It also assumes that H and a co-reactant's own species don't crowd the precursor's, though in DFT's layers they do. Many windows rest on that, so a note gives rev-vdW-DF2's value with shared crowding where it differs. Each cycle has its own list of steps, whose choice can change a carbon-bearing precursor's growth hundreds of times, and decide whether there is any. A full layer can jam, since a step's products need their whole size in it, which can give a false lack of growth. Growth can be very sensitive to those sizes: making one residue 7% smaller cut one cycle's a hundredfold, and giving fragments that differ only in H their own sizes, in place of one, moved some onsets by over 200 K, in several functionals alike. Growth counts as the film's where it's near its composition, the precursor doesn't go on depositing with its residues, and no one foreign solid stays favoured, with over one atom a nm² of its foreign elements on the face, through all the doses (in unlimited growth, the precursor's) of the last cycle, or of most of the last ones where they swing. One usually is after some dose, so a real film may be impure. Growth doesn't count as self-limited where a longer dose of the precursor, or of a co-reactant with Al or Zn, was found to raise the deposit steeply, to several layers. All four functionals put every checked deposition from a halide, a carbonyl or RuO4 too far uphill, by about half of its enthalpy's mean size, so a lack of growth, or etching, may be false even where they agree. This model missed our pass mark against published processes (70% of each outcome right, and temperatures within 50 K, better than guessing their median and 75% in order). So did an earlier version, whose cases guided its changes. It ran at its own doses, on flat faces, and is fitted to no case, but wasn't built blind to any. Growth counted, self-limited or not, at any temperature that the paper tried, unless one foreign solid stayed favoured. The figures are rev-vdW-DF2's. Its new cases are too few for a pass. Of 6 processes that grew the metal, it grew it in 3, but all of those are just old cases with one more dose. In 6 that grew an oxide or a nitride, it grew no metal, but nothing else either. For 7 precursors, its temperatures of decomposition were a mean 219 K from the published ones (42% of the absolute temperature; +162 K with its sign), or 120 K (23%; +40 K) if their carbon can become graphite, against 85 K for guessing their median. Many of the published ones are only upper bounds, and one is disputed. On the old cases, which are no test of the changes, it grew the metal in 19 of the 24 that did (RPBE in 4, and rev-vdW-DF2 in 2 if every adsorbate crowds every other), and wrongly in 3 of the 11 that didn't. It was off by 78 K (16%; +58 K) in 18 lowest reported temperatures of growth, against 47 K for guessing, and by 267 K (50%; +255 K) in 8 of decomposition, or 126 K (24%; +37 K) with graphite, against 86 K. Temperatures outside 50 to 650 °C count as those ends, and without graphite 9 of the 15 precursors didn't decompose below 650 °C. Most of the processes that grew the metal burn the ligands of Ru, Rh or Ir, and none confirms the model's growth from a chloride, or of a silicide or an aluminide. The model also missed our pass mark on published processes for Co, Cu, Ni, Pt, W and four nitrides, with no silicide or aluminide among them. They were listed beforehand, but the model was then changed after runs on closely related cycles, and a few weren't calculated. In rev-vdW-DF2 it grew the metal in 13 of 15 that did (7 if every adsorbate crowds every other, and 4 in RPBE), though two of those were only a Cu precursor's own decomposition. The count stayed at 13 until more of nitrogen's steps were added, which made it 14, but that came after these results had been seen, so the gain is no test. It grew the metal in just 2 of 12 more that had been set aside as poorer tests. It grew a conducting nitride in 2 of 10 that did, and only from 450 °C. Of 28 that gave an oxide, another nitride or nothing, it wrongly grew the conductor in 11 (4 with that crowding), and nothing in 14. With O₂ or O₃ as the only co-reactant, all 12 processes of Co, Cu, Ni and W really gave oxides, but it gave the metal in 7. It was off by a mean 122 K (23% of the absolute temperature; +89 K with its sign) in 11 lowest reported temperatures of growth, most of all on the nitrides, against 79 K for guessing their median. In 11 temperatures of decomposition, many only bounds and none on Cu or Ni, it was off by 264 K (51%; +264 K), or 135 K (26%; +84 K) with graphite, against 66 K. Those figures count as 650 °C the 2 that didn't grow below that, and the 7 that didn't decompose (1 with graphite)."], "members": [{"member": "Mo((CH3)3CN)2(N(CH3)2)2", "note": "None up to 923 K in rev-vdW-DF2, r²SCAN+rVV10, optB88-vdW and RPBE. How much of it would form wasn't calculated. Any metal from the precursor by itself grows at this compound face's rates, though it would soon cover the face, so such growth may be false. The precursor's carbon has no sink in the model's main runs, so any that stays shuts the face, and limits the growth by assumption. A lack of deposition by the precursor alone, or a window's upper end, is therefore no sign that it's stable. In the other limit, if its carbon can also become graphite with no barrier, which may be too easy, the precursor alone first goes on depositing at 550 °C in rev-vdW-DF2. Only bare C atoms and chains become graphite, so any other fragments can jam the face, and delay that by over 100 K. At 225 °C in r²SCAN+rVV10 the cycles don't settle, but swing, and their mean is given. Such swings need the model's uniform layer, and may not be real. Near or below the simulated amounts of N*, DFT's layers rebuild the face or react, so their saturation is unsure, and a real face may go on reacting."}, {"member": "Mo(C6H6)2", "note": "None up to 923 K in rev-vdW-DF2, r²SCAN+rVV10, optB88-vdW and RPBE. How much of it would form wasn't calculated. The precursor's carbon has no sink in the model's main runs, so any that stays shuts the face, and limits the growth by assumption. A lack of deposition by the precursor alone, or a window's upper end, is therefore no sign that it's stable. In the other limit, if its carbon can also become graphite with no barrier, which may be too easy, the precursor alone first goes on depositing at 525 °C in rev-vdW-DF2. Only bare C atoms and chains become graphite, so any other fragments can jam the face, and delay that by over 100 K. "}, {"member": "Mo(CO)6", "note": "None up to 923 K in rev-vdW-DF2, r²SCAN+rVV10, optB88-vdW and RPBE. The precursor's carbon has no sink in the model's main runs, so any that stays shuts the face, and limits the growth by assumption. A lack of deposition by the precursor alone, or a window's upper end, is therefore no sign that it's stable. In the other limit, if its carbon can also become graphite with no barrier, which may be too easy, the precursor alone still stops up to 650 °C in rev-vdW-DF2. Other residues, or fragments that don't reach bare C, can still shut the face, so that is no sign of stability either."}, {"member": "Mo(N(CH3)2)4", "note": "None up to 923 K in r²SCAN+rVV10, optB88-vdW and RPBE. With shared crowding, none. How much of it would form wasn't calculated. Any metal from the precursor by itself grows at this compound face's rates, though it would soon cover the face, so such growth may be false. The precursor's carbon has no sink in the model's main runs, so any that stays shuts the face, and limits the growth by assumption. A lack of deposition by the precursor alone, or a window's upper end, is therefore no sign that it's stable. In the other limit, if its carbon can also become graphite with no barrier, which may be too easy, the precursor alone first goes on depositing at 50 °C in rev-vdW-DF2. Only bare C atoms and chains become graphite, so any other fragments can jam the face, and delay that by over 100 K. Near or below the simulated amounts of N*, DFT's layers rebuild the face or react, so their saturation is unsure, and a real face may go on reacting."}, {"member": "Mo(PF3)6", "note": "None up to 923 K in rev-vdW-DF2, r²SCAN+rVV10, optB88-vdW and RPBE."}, {"member": "MoBr4", "note": "None up to 923 K in RPBE. With shared crowding, 573 K. The model keeps such atoms on top, for another dose to remove, so a real film may be less pure, or that solid. Any metal from the precursor by itself grows at this compound face's rates, though it would soon cover the face, so such growth may be false. MoBr3 leaves as fast as its vapour pressure in the model allows at 400 °C in r²SCAN+rVV10. That rate is an upper bound, and the pressure can be several powers of ten off, so any etching, onset or end of growth there is unsure. At 75 °C in optB88-vdW, where no growth is given, Mo starts to deposit within 200 more cycles, though perhaps not as the pure film. A functional was run so long at one temperature at most, so growth may start late at others too. Such swings need the model's uniform layer, and may not be real. In rev-vdW-DF2 at 100 to 400 °C a dose converts or removes nearly all of the main solid in the one layer within reach, so with a deeper reach it might go on. Near or below the simulated amounts of Br*, DFT's layers rebuild the face or react, so their saturation is unsure, and a real face may go on reacting.", "rev-vdW-DF2": 473.0}, {"member": "MoCl4", "note": "None up to 923 K in RPBE. The model keeps such atoms on top, for another dose to remove, so a real film may be less pure, or that solid. Near or below the simulated amounts of Cl*, DFT's layers rebuild the face or react, so their saturation is unsure, and a real face may go on reacting."}, {"member": "MoCl5", "note": "None up to 923 K in rev-vdW-DF2, r²SCAN+rVV10, optB88-vdW and RPBE. MoCl4 leaves as fast as its vapour pressure in the model allows at 75 °C in optB88-vdW. That rate is an upper bound, and the pressure can be several powers of ten off, so any etching, onset or end of growth there is unsure. In rev-vdW-DF2 at 75 to 400 °C a dose converts or removes nearly all of the main solid in the one layer within reach, so with a deeper reach it might go on. Near or below the simulated amounts of Cl*, DFT's layers rebuild the face or react, so their saturation is unsure, and a real face may go on reacting."}, {"member": "MoF5", "note": "None up to 923 K in RPBE. That rate is an upper bound, and the pressure can be several powers of ten off, so any etching, onset or end of growth there is unsure. In rev-vdW-DF2 at 125 to 400 °C a dose converts or removes nearly all of the main solid in the one layer within reach, so with a deeper reach it might go on. Near or below the simulated amounts of F*, DFT's layers rebuild the face or react, so their saturation is unsure, and a real face may go on reacting."}, {"member": "MoF6", "note": "None up to 923 K in RPBE. With shared crowding, 573 K. That rate is an upper bound, and the pressure can be several powers of ten off, so any etching, onset or end of growth there is unsure. Near or below the simulated amounts of F*, DFT's layers rebuild the face or react, so their saturation is unsure, and a real face may go on reacting."}, {"member": "MoH2Cp2", "note": "None up to 923 K in rev-vdW-DF2, r²SCAN+rVV10, optB88-vdW and RPBE. How much of it would form wasn't calculated. Any metal from the precursor by itself grows at this compound face's rates, though it would soon cover the face, so such growth may be false. The precursor's carbon has no sink in the model's main runs, so any that stays shuts the face, and limits the growth by assumption. A lack of deposition by the precursor alone, or a window's upper end, is therefore no sign that it's stable. In the other limit, if its carbon can also become graphite with no barrier, which may be too easy, the precursor alone first goes on depositing at 450 °C in rev-vdW-DF2. Only bare C atoms and chains become graphite, so any other fragments can jam the face, and delay that by over 100 K. Near or below the simulated amounts of Mo(Cp)*, DFT's layers rebuild the face or react, so their saturation is unsure, and a real face may go on reacting."}, {"member": "MoI4", "note": "None up to 923 K in RPBE. With shared crowding, none. How much of it would form wasn't calculated. At 175 °C rev-vdW-DF2 favours solid MoI2 after MoI4, by 0.13 eV an atom. The model keeps such atoms on top, for another dose to remove, so a real film may be less pure, or that solid. Any metal from the precursor by itself grows at this compound face's rates, though it would soon cover the face, so such growth may be false. MoI3 leaves as fast as its vapour pressure in the model allows at 425 °C in r²SCAN+rVV10. That rate is an upper bound, and the pressure can be several powers of ten off, so any etching, onset or end of growth there is unsure. In rev-vdW-DF2 MoI4's dose is over 10,000 times its vapour pressure at 50 to 75 °C, so it would probably just condense there. The model doesn't let it, so any growth there may be false. Such swings need the model's uniform layer, and may not be real. Whether the film grows up to 400 °C in rev-vdW-DF2 is reversed if a metal atom can join or leave the film with one halogen, as at a kink. Near or below the simulated amounts of I*, DFT's layers rebuild the face or react, so their saturation is unsure, and a real face may go on reacting."}, {"member": "MoO2Br2", "note": "None up to 923 K in rev-vdW-DF2, r²SCAN+rVV10, optB88-vdW and RPBE. How much of it would form wasn't calculated. MoOBr3 or SiO leaves as fast as its vapour pressure in the model allows at 550 to 650 °C in rev-vdW-DF2; 75 and 550 to 650 °C in optB88-vdW; 425 to 475 °C in RPBE. That rate is an upper bound, and the pressure can be several powers of ten off, so any etching, onset or end of growth there is unsure. Near or below the simulated amounts of O*, DFT's layers rebuild the face or react, so their saturation is unsure, and a real face may go on reacting."}, {"member": "MoO2Cl2", "note": "None up to 923 K in rev-vdW-DF2, r²SCAN+rVV10, optB88-vdW and RPBE. How much of it would form wasn't calculated. SiO leaves as fast as its vapour pressure in the model allows at 550 to 650 °C in rev-vdW-DF2; 550 to 650 °C in optB88-vdW; 425 to 475 °C in RPBE. That rate is an upper bound, and the pressure can be several powers of ten off, so any etching, onset or end of growth there is unsure. Near or below the simulated amounts of O*, DFT's layers rebuild the face or react, so their saturation is unsure, and a real face may go on reacting."}, {"member": "MoOCl4", "note": "None up to 923 K in RPBE. With shared crowding, none. At 400 °C rev-vdW-DF2 favours solid SiO2 after Si2H6, by 0.73 eV an atom. The model keeps such atoms on top, for another dose to remove, so a real film may be less pure, or that solid. MoOCl3 or SiO leaves as fast as its vapour pressure in the model allows at 550 to 650 °C in rev-vdW-DF2; 50 and 550 to 650 °C in optB88-vdW. That rate is an upper bound, and the pressure can be several powers of ten off, so any etching, onset or end of growth there is unsure. Whether the film grows up to 400 °C in rev-vdW-DF2 is reversed if a metal atom can join or leave the film with one halogen, as at a kink. In rev-vdW-DF2 at 75 to 400 °C a dose converts or removes nearly all of the main solid in the one layer within reach, so with a deeper reach it might go on. Near or below the simulated amounts of Cl* and O*, DFT's layers rebuild the face or react, so their saturation is unsure, and a real face may go on reacting.", "rev-vdW-DF2": 673.0, "optB88-vdW": 648.0}]}, {"quantity": "the lowest temperature at which the precursor by itself goes on depositing its metal, or a carbide, nitride, oxide or phosphide of it, in K", "methods_and_checks": ["Our own mean-field simulations of thermal ALD on one face of the film, every 25 °C from 50 to 650 °C, with rate constants from plane-wave DFT: rev-vdW-DF2's structures and vibrations, and each functional's single points. Doses are 10 Pa of the precursor for 2 s and 100 Pa of each co-reactant for 10 s. optB88-vdW is close kin to rev-vdW-DF2, and RPBE has no dispersion, which can give a molecule a false barrier to landing. The model has only the film's own surface and buries free carbon only where a quantity says so, so it can miss the decomposition that ends a real window. It assumes that by-products never return, so that an uphill cycle can run, that a dose of Si or B limits itself, and that just one layer of a compound film can react in a cycle, and mixes freely. It also assumes that H and a co-reactant's own species don't crowd the precursor's, though in DFT's layers they do. Many windows rest on that, so a note gives rev-vdW-DF2's value with shared crowding where it differs. Each cycle has its own list of steps, whose choice can change a carbon-bearing precursor's growth hundreds of times, and decide whether there is any. A full layer can jam, since a step's products need their whole size in it, which can give a false lack of growth. Growth can be very sensitive to those sizes: making one residue 7% smaller cut one cycle's a hundredfold, and giving fragments that differ only in H their own sizes, in place of one, moved some onsets by over 200 K, in several functionals alike. Growth counts as the film's where it's near its composition, the precursor doesn't go on depositing with its residues, and no one foreign solid stays favoured, with over one atom a nm² of its foreign elements on the face, through all the doses (in unlimited growth, the precursor's) of the last cycle, or of most of the last ones where they swing. One usually is after some dose, so a real film may be impure. Growth doesn't count as self-limited where a longer dose of the precursor, or of a co-reactant with Al or Zn, was found to raise the deposit steeply, to several layers. All four functionals put every checked deposition from a halide, a carbonyl or RuO4 too far uphill, by about half of its enthalpy's mean size, so a lack of growth, or etching, may be false even where they agree. This model missed our pass mark against published processes (70% of each outcome right, and temperatures within 50 K, better than guessing their median and 75% in order). So did an earlier version, whose cases guided its changes. It ran at its own doses, on flat faces, and is fitted to no case, but wasn't built blind to any. Growth counted, self-limited or not, at any temperature that the paper tried, unless one foreign solid stayed favoured. The figures are rev-vdW-DF2's. Its new cases are too few for a pass. Of 6 processes that grew the metal, it grew it in 3, but all of those are just old cases with one more dose. In 6 that grew an oxide or a nitride, it grew no metal, but nothing else either. For 7 precursors, its temperatures of decomposition were a mean 219 K from the published ones (42% of the absolute temperature; +162 K with its sign), or 120 K (23%; +40 K) if their carbon can become graphite, against 85 K for guessing their median. Many of the published ones are only upper bounds, and one is disputed. On the old cases, which are no test of the changes, it grew the metal in 19 of the 24 that did (RPBE in 4, and rev-vdW-DF2 in 2 if every adsorbate crowds every other), and wrongly in 3 of the 11 that didn't. It was off by 78 K (16%; +58 K) in 18 lowest reported temperatures of growth, against 47 K for guessing, and by 267 K (50%; +255 K) in 8 of decomposition, or 126 K (24%; +37 K) with graphite, against 86 K. Temperatures outside 50 to 650 °C count as those ends, and without graphite 9 of the 15 precursors didn't decompose below 650 °C. Most of the processes that grew the metal burn the ligands of Ru, Rh or Ir, and none confirms the model's growth from a chloride, or of a silicide or an aluminide. The model also missed our pass mark on published processes for Co, Cu, Ni, Pt, W and four nitrides, with no silicide or aluminide among them. They were listed beforehand, but the model was then changed after runs on closely related cycles, and a few weren't calculated. In rev-vdW-DF2 it grew the metal in 13 of 15 that did (7 if every adsorbate crowds every other, and 4 in RPBE), though two of those were only a Cu precursor's own decomposition. The count stayed at 13 until more of nitrogen's steps were added, which made it 14, but that came after these results had been seen, so the gain is no test. It grew the metal in just 2 of 12 more that had been set aside as poorer tests. It grew a conducting nitride in 2 of 10 that did, and only from 450 °C. Of 28 that gave an oxide, another nitride or nothing, it wrongly grew the conductor in 11 (4 with that crowding), and nothing in 14. With O₂ or O₃ as the only co-reactant, all 12 processes of Co, Cu, Ni and W really gave oxides, but it gave the metal in 7. It was off by a mean 122 K (23% of the absolute temperature; +89 K with its sign) in 11 lowest reported temperatures of growth, most of all on the nitrides, against 79 K for guessing their median. In 11 temperatures of decomposition, many only bounds and none on Cu or Ni, it was off by 264 K (51%; +264 K), or 135 K (26%; +84 K) with graphite, against 66 K. Those figures count as 650 °C the 2 that didn't grow below that, and the 7 that didn't decompose (1 with graphite)."], "members": [{"member": "Mo((CH3)3CN)2(N(CH3)2)2", "note": "No temperature can be given in RPBE. Any metal from the precursor by itself grows at this compound face's rates, though it would soon cover the face, so such growth may be false. The precursor's carbon has no sink in the model's main runs, so any that stays shuts the face, and limits the growth by assumption. A lack of deposition by the precursor alone, or a window's upper end, is therefore no sign that it's stable. In the other limit, if its carbon can also become graphite with no barrier, which may be too easy, the precursor alone first goes on depositing at 550 °C in rev-vdW-DF2. Only bare C atoms and chains become graphite, so any other fragments can jam the face, and delay that by over 100 K. Near or below the simulated amounts of N*, DFT's layers rebuild the face or react, so their saturation is unsure, and a real face may go on reacting.", "r²SCAN+rVV10": 923.0}, {"member": "Mo(C6H6)2", "note": "No temperature can be given in rev-vdW-DF2, r²SCAN+rVV10, optB88-vdW and RPBE. The precursor's carbon has no sink in the model's main runs, so any that stays shuts the face, and limits the growth by assumption. A lack of deposition by the precursor alone, or a window's upper end, is therefore no sign that it's stable. In the other limit, if its carbon can also become graphite with no barrier, which may be too easy, the precursor alone first goes on depositing at 525 °C in rev-vdW-DF2. Only bare C atoms and chains become graphite, so any other fragments can jam the face, and delay that by over 100 K."}, {"member": "Mo(CO)6", "note": "No temperature can be given in rev-vdW-DF2, r²SCAN+rVV10, optB88-vdW and RPBE. The precursor's carbon has no sink in the model's main runs, so any that stays shuts the face, and limits the growth by assumption. A lack of deposition by the precursor alone, or a window's upper end, is therefore no sign that it's stable. In the other limit, if its carbon can also become graphite with no barrier, which may be too easy, the precursor alone still stops up to 650 °C in rev-vdW-DF2. Other residues, or fragments that don't reach bare C, can still shut the face, so that is no sign of stability either."}, {"member": "Mo(N(CH3)2)4", "note": "No temperature can be given in RPBE. Perhaps lower in rev-vdW-DF2 and optB88-vdW. Any metal from the precursor by itself grows at this compound face's rates, though it would soon cover the face, so such growth may be false. The precursor's carbon has no sink in the model's main runs, so any that stays shuts the face, and limits the growth by assumption. A lack of deposition by the precursor alone, or a window's upper end, is therefore no sign that it's stable. In the other limit, if its carbon can also become graphite with no barrier, which may be too easy, the precursor alone first goes on depositing at 50 °C in rev-vdW-DF2. Only bare C atoms and chains become graphite, so any other fragments can jam the face, and delay that by over 100 K. Near or below the simulated amounts of N*, DFT's layers rebuild the face or react, so their saturation is unsure, and a real face may go on reacting.", "rev-vdW-DF2": 323.0, "optB88-vdW": 323.0}, {"member": "Mo(PF3)6", "note": "None up to 923 K in rev-vdW-DF2, r²SCAN+rVV10, optB88-vdW and RPBE."}, {"member": "MoBr4", "note": "None up to 923 K in r²SCAN+rVV10 and RPBE. Any metal from the precursor by itself grows at this compound face's rates, though it would soon cover the face, so such growth may be false. MoBr3 leaves as fast as its vapour pressure in the model allows at 400 °C in r²SCAN+rVV10. That rate is an upper bound, and the pressure can be several powers of ten off, so any etching, onset or end of growth there is unsure. Near or below the simulated amounts of Br*, DFT's layers rebuild the face or react, so their saturation is unsure, and a real face may go on reacting.", "rev-vdW-DF2": 648.0, "optB88-vdW": 698.0}, {"member": "MoCl4", "note": "None up to 923 K in rev-vdW-DF2, r²SCAN+rVV10, optB88-vdW and RPBE. Near or below the simulated amounts of Cl*, DFT's layers rebuild the face or react, so their saturation is unsure, and a real face may go on reacting."}, {"member": "MoCl5", "note": "None up to 923 K in rev-vdW-DF2, r²SCAN+rVV10, optB88-vdW and RPBE. Near or below the simulated amounts of Cl*, DFT's layers rebuild the face or react, so their saturation is unsure, and a real face may go on reacting."}, {"member": "MoF5", "note": "None up to 923 K in rev-vdW-DF2, r²SCAN+rVV10, optB88-vdW and RPBE. That rate is an upper bound, and the pressure can be several powers of ten off, so any etching, onset or end of growth there is unsure. Near or below the simulated amounts of F*, DFT's layers rebuild the face or react, so their saturation is unsure, and a real face may go on reacting."}, {"member": "MoF6", "note": "None up to 923 K in rev-vdW-DF2, r²SCAN+rVV10, optB88-vdW and RPBE. Near or below the simulated amounts of F*, DFT's layers rebuild the face or react, so their saturation is unsure, and a real face may go on reacting."}, {"member": "MoH2Cp2", "note": "No temperature can be given in r²SCAN+rVV10 and RPBE. Any metal from the precursor by itself grows at this compound face's rates, though it would soon cover the face, so such growth may be false. The precursor's carbon has no sink in the model's main runs, so any that stays shuts the face, and limits the growth by assumption. A lack of deposition by the precursor alone, or a window's upper end, is therefore no sign that it's stable. In the other limit, if its carbon can also become graphite with no barrier, which may be too easy, the precursor alone first goes on depositing at 450 °C in rev-vdW-DF2. Only bare C atoms and chains become graphite, so any other fragments can jam the face, and delay that by over 100 K. Near or below the simulated amounts of Mo(Cp)*, DFT's layers rebuild the face or react, so their saturation is unsure, and a real face may go on reacting."}, {"member": "MoI4", "note": "Any metal from the precursor by itself grows at this compound face's rates, though it would soon cover the face, so such growth may be false. MoI3 leaves as fast as its vapour pressure in the model allows at 425 °C in r²SCAN+rVV10. That rate is an upper bound, and the pressure can be several powers of ten off, so any etching, onset or end of growth there is unsure. In rev-vdW-DF2 MoI4's dose is over 10,000 times its vapour pressure at 50 to 75 °C, so it would probably just condense there. The model doesn't let it, so any growth there may be false. Near or below the simulated amounts of I*, DFT's layers rebuild the face or react, so their saturation is unsure, and a real face may go on reacting.", "r²SCAN+rVV10": 498.0}, {"member": "MoO2Br2", "note": "None up to 923 K in rev-vdW-DF2, r²SCAN+rVV10, optB88-vdW and RPBE. MoOBr3 or SiO leaves as fast as its vapour pressure in the model allows at 575 °C in rev-vdW-DF2; 75 °C in optB88-vdW. That rate is an upper bound, and the pressure can be several powers of ten off, so any etching, onset or end of growth there is unsure. Near or below the simulated amounts of O*, DFT's layers rebuild the face or react, so their saturation is unsure, and a real face may go on reacting."}, {"member": "MoO2Cl2", "note": "None up to 923 K in rev-vdW-DF2, r²SCAN+rVV10, optB88-vdW and RPBE. Near or below the simulated amounts of O*, DFT's layers rebuild the face or react, so their saturation is unsure, and a real face may go on reacting."}, {"member": "MoOCl4", "note": "None up to 923 K in rev-vdW-DF2, r²SCAN+rVV10, optB88-vdW and RPBE. Near or below the simulated amounts of Cl* and O*, DFT's layers rebuild the face or react, so their saturation is unsure, and a real face may go on reacting."}]}, {"quantity": "the lowest temperature at which one dose of the precursor by itself leaves a C atom a nm² in broken ligands, in K", "methods_and_checks": ["Our own mean-field simulations of thermal ALD on one face of the film, every 25 °C from 50 to 650 °C, with rate constants from plane-wave DFT: rev-vdW-DF2's structures and vibrations, and each functional's single points. Doses are 10 Pa of the precursor for 2 s and 100 Pa of each co-reactant for 10 s. optB88-vdW is close kin to rev-vdW-DF2, and RPBE has no dispersion, which can give a molecule a false barrier to landing. The model has only the film's own surface and buries free carbon only where a quantity says so, so it can miss the decomposition that ends a real window. It assumes that by-products never return, so that an uphill cycle can run, that a dose of Si or B limits itself, and that just one layer of a compound film can react in a cycle, and mixes freely. It also assumes that H and a co-reactant's own species don't crowd the precursor's, though in DFT's layers they do. Many windows rest on that, so a note gives rev-vdW-DF2's value with shared crowding where it differs. Each cycle has its own list of steps, whose choice can change a carbon-bearing precursor's growth hundreds of times, and decide whether there is any. A full layer can jam, since a step's products need their whole size in it, which can give a false lack of growth. Growth can be very sensitive to those sizes: making one residue 7% smaller cut one cycle's a hundredfold, and giving fragments that differ only in H their own sizes, in place of one, moved some onsets by over 200 K, in several functionals alike. Growth counts as the film's where it's near its composition, the precursor doesn't go on depositing with its residues, and no one foreign solid stays favoured, with over one atom a nm² of its foreign elements on the face, through all the doses (in unlimited growth, the precursor's) of the last cycle, or of most of the last ones where they swing. One usually is after some dose, so a real film may be impure. Growth doesn't count as self-limited where a longer dose of the precursor, or of a co-reactant with Al or Zn, was found to raise the deposit steeply, to several layers. All four functionals put every checked deposition from a halide, a carbonyl or RuO4 too far uphill, by about half of its enthalpy's mean size, so a lack of growth, or etching, may be false even where they agree. This model missed our pass mark against published processes (70% of each outcome right, and temperatures within 50 K, better than guessing their median and 75% in order). So did an earlier version, whose cases guided its changes. It ran at its own doses, on flat faces, and is fitted to no case, but wasn't built blind to any. Growth counted, self-limited or not, at any temperature that the paper tried, unless one foreign solid stayed favoured. The figures are rev-vdW-DF2's. Its new cases are too few for a pass. Of 6 processes that grew the metal, it grew it in 3, but all of those are just old cases with one more dose. In 6 that grew an oxide or a nitride, it grew no metal, but nothing else either. For 7 precursors, its temperatures of decomposition were a mean 219 K from the published ones (42% of the absolute temperature; +162 K with its sign), or 120 K (23%; +40 K) if their carbon can become graphite, against 85 K for guessing their median. Many of the published ones are only upper bounds, and one is disputed. On the old cases, which are no test of the changes, it grew the metal in 19 of the 24 that did (RPBE in 4, and rev-vdW-DF2 in 2 if every adsorbate crowds every other), and wrongly in 3 of the 11 that didn't. It was off by 78 K (16%; +58 K) in 18 lowest reported temperatures of growth, against 47 K for guessing, and by 267 K (50%; +255 K) in 8 of decomposition, or 126 K (24%; +37 K) with graphite, against 86 K. Temperatures outside 50 to 650 °C count as those ends, and without graphite 9 of the 15 precursors didn't decompose below 650 °C. Most of the processes that grew the metal burn the ligands of Ru, Rh or Ir, and none confirms the model's growth from a chloride, or of a silicide or an aluminide. The model also missed our pass mark on published processes for Co, Cu, Ni, Pt, W and four nitrides, with no silicide or aluminide among them. They were listed beforehand, but the model was then changed after runs on closely related cycles, and a few weren't calculated. In rev-vdW-DF2 it grew the metal in 13 of 15 that did (7 if every adsorbate crowds every other, and 4 in RPBE), though two of those were only a Cu precursor's own decomposition. The count stayed at 13 until more of nitrogen's steps were added, which made it 14, but that came after these results had been seen, so the gain is no test. It grew the metal in just 2 of 12 more that had been set aside as poorer tests. It grew a conducting nitride in 2 of 10 that did, and only from 450 °C. Of 28 that gave an oxide, another nitride or nothing, it wrongly grew the conductor in 11 (4 with that crowding), and nothing in 14. With O₂ or O₃ as the only co-reactant, all 12 processes of Co, Cu, Ni and W really gave oxides, but it gave the metal in 7. It was off by a mean 122 K (23% of the absolute temperature; +89 K with its sign) in 11 lowest reported temperatures of growth, most of all on the nitrides, against 79 K for guessing their median. In 11 temperatures of decomposition, many only bounds and none on Cu or Ni, it was off by 264 K (51%; +264 K), or 135 K (26%; +84 K) with graphite, against 66 K. Those figures count as 650 °C the 2 that didn't grow below that, and the 7 that didn't decompose (1 with graphite)."], "members": [{"member": "Mo((CH3)3CN)2(N(CH3)2)2", "note": "None up to 923 K in RPBE. Perhaps lower in rev-vdW-DF2, r²SCAN+rVV10 and optB88-vdW. Any metal from the precursor by itself grows at this compound face's rates, though it would soon cover the face, so such growth may be false. The precursor's carbon has no sink in the model's main runs, so any that stays shuts the face, and limits the growth by assumption. A lack of deposition by the precursor alone, or a window's upper end, is therefore no sign that it's stable. In the other limit, if its carbon can also become graphite with no barrier, which may be too easy, the precursor alone first goes on depositing at 550 °C in rev-vdW-DF2. Only bare C atoms and chains become graphite, so any other fragments can jam the face, and delay that by over 100 K. Near or below the simulated amounts of N*, DFT's layers rebuild the face or react, so their saturation is unsure, and a real face may go on reacting.", "rev-vdW-DF2": 323.0, "r²SCAN+rVV10": 323.0, "optB88-vdW": 323.0}, {"member": "Mo(C6H6)2", "note": "None up to 923 K in RPBE. The precursor's carbon has no sink in the model's main runs, so any that stays shuts the face, and limits the growth by assumption. A lack of deposition by the precursor alone, or a window's upper end, is therefore no sign that it's stable. In the other limit, if its carbon can also become graphite with no barrier, which may be too easy, the precursor alone first goes on depositing at 525 °C in rev-vdW-DF2. Only bare C atoms and chains become graphite, so any other fragments can jam the face, and delay that by over 100 K.", "optB88-vdW": 598.0}, {"member": "Mo(CO)6", "note": "None up to 923 K in rev-vdW-DF2, r²SCAN+rVV10, optB88-vdW and RPBE. The precursor's carbon has no sink in the model's main runs, so any that stays shuts the face, and limits the growth by assumption. A lack of deposition by the precursor alone, or a window's upper end, is therefore no sign that it's stable. In the other limit, if its carbon can also become graphite with no barrier, which may be too easy, the precursor alone still stops up to 650 °C in rev-vdW-DF2. Other residues, or fragments that don't reach bare C, can still shut the face, so that is no sign of stability either."}, {"member": "Mo(N(CH3)2)4", "note": "None up to 923 K in RPBE. Perhaps lower in rev-vdW-DF2, r²SCAN+rVV10 and optB88-vdW. With shared crowding, none. Any metal from the precursor by itself grows at this compound face's rates, though it would soon cover the face, so such growth may be false. The precursor's carbon has no sink in the model's main runs, so any that stays shuts the face, and limits the growth by assumption. A lack of deposition by the precursor alone, or a window's upper end, is therefore no sign that it's stable. In the other limit, if its carbon can also become graphite with no barrier, which may be too easy, the precursor alone first goes on depositing at 50 °C in rev-vdW-DF2. Only bare C atoms and chains become graphite, so any other fragments can jam the face, and delay that by over 100 K. Near or below the simulated amounts of N*, DFT's layers rebuild the face or react, so their saturation is unsure, and a real face may go on reacting.", "rev-vdW-DF2": 323.0, "r²SCAN+rVV10": 323.0, "optB88-vdW": 323.0}, {"member": "MoH2Cp2", "note": "None up to 923 K in RPBE. Perhaps lower in rev-vdW-DF2, r²SCAN+rVV10 and optB88-vdW. Any metal from the precursor by itself grows at this compound face's rates, though it would soon cover the face, so such growth may be false. The precursor's carbon has no sink in the model's main runs, so any that stays shuts the face, and limits the growth by assumption. A lack of deposition by the precursor alone, or a window's upper end, is therefore no sign that it's stable. In the other limit, if its carbon can also become graphite with no barrier, which may be too easy, the precursor alone first goes on depositing at 450 °C in rev-vdW-DF2. Only bare C atoms and chains become graphite, so any other fragments can jam the face, and delay that by over 100 K. Near or below the simulated amounts of Mo(Cp)*, DFT's layers rebuild the face or react, so their saturation is unsure, and a real face may go on reacting.", "rev-vdW-DF2": 323.0, "r²SCAN+rVV10": 323.0, "optB88-vdW": 323.0}]}, {"quantity": "the lowest temperature at which the precursor by itself goes on depositing if its carbon can also become graphite with no barrier, in K", "methods_and_checks": ["Our own mean-field simulations of thermal ALD on one face of the film, every 25 °C from 50 to 650 °C, with rate constants from plane-wave DFT: rev-vdW-DF2's structures and vibrations, and each functional's single points. Doses are 10 Pa of the precursor for 2 s and 100 Pa of each co-reactant for 10 s. optB88-vdW is close kin to rev-vdW-DF2, and RPBE has no dispersion, which can give a molecule a false barrier to landing. The model has only the film's own surface and buries free carbon only where a quantity says so, so it can miss the decomposition that ends a real window. It assumes that by-products never return, so that an uphill cycle can run, that a dose of Si or B limits itself, and that just one layer of a compound film can react in a cycle, and mixes freely. It also assumes that H and a co-reactant's own species don't crowd the precursor's, though in DFT's layers they do. Many windows rest on that, so a note gives rev-vdW-DF2's value with shared crowding where it differs. Each cycle has its own list of steps, whose choice can change a carbon-bearing precursor's growth hundreds of times, and decide whether there is any. A full layer can jam, since a step's products need their whole size in it, which can give a false lack of growth. Growth can be very sensitive to those sizes: making one residue 7% smaller cut one cycle's a hundredfold, and giving fragments that differ only in H their own sizes, in place of one, moved some onsets by over 200 K, in several functionals alike. Growth counts as the film's where it's near its composition, the precursor doesn't go on depositing with its residues, and no one foreign solid stays favoured, with over one atom a nm² of its foreign elements on the face, through all the doses (in unlimited growth, the precursor's) of the last cycle, or of most of the last ones where they swing. One usually is after some dose, so a real film may be impure. Growth doesn't count as self-limited where a longer dose of the precursor, or of a co-reactant with Al or Zn, was found to raise the deposit steeply, to several layers. All four functionals put every checked deposition from a halide, a carbonyl or RuO4 too far uphill, by about half of its enthalpy's mean size, so a lack of growth, or etching, may be false even where they agree. This model missed our pass mark against published processes (70% of each outcome right, and temperatures within 50 K, better than guessing their median and 75% in order). So did an earlier version, whose cases guided its changes. It ran at its own doses, on flat faces, and is fitted to no case, but wasn't built blind to any. Growth counted, self-limited or not, at any temperature that the paper tried, unless one foreign solid stayed favoured. The figures are rev-vdW-DF2's. Its new cases are too few for a pass. Of 6 processes that grew the metal, it grew it in 3, but all of those are just old cases with one more dose. In 6 that grew an oxide or a nitride, it grew no metal, but nothing else either. For 7 precursors, its temperatures of decomposition were a mean 219 K from the published ones (42% of the absolute temperature; +162 K with its sign), or 120 K (23%; +40 K) if their carbon can become graphite, against 85 K for guessing their median. Many of the published ones are only upper bounds, and one is disputed. On the old cases, which are no test of the changes, it grew the metal in 19 of the 24 that did (RPBE in 4, and rev-vdW-DF2 in 2 if every adsorbate crowds every other), and wrongly in 3 of the 11 that didn't. It was off by 78 K (16%; +58 K) in 18 lowest reported temperatures of growth, against 47 K for guessing, and by 267 K (50%; +255 K) in 8 of decomposition, or 126 K (24%; +37 K) with graphite, against 86 K. Temperatures outside 50 to 650 °C count as those ends, and without graphite 9 of the 15 precursors didn't decompose below 650 °C. Most of the processes that grew the metal burn the ligands of Ru, Rh or Ir, and none confirms the model's growth from a chloride, or of a silicide or an aluminide. The model also missed our pass mark on published processes for Co, Cu, Ni, Pt, W and four nitrides, with no silicide or aluminide among them. They were listed beforehand, but the model was then changed after runs on closely related cycles, and a few weren't calculated. In rev-vdW-DF2 it grew the metal in 13 of 15 that did (7 if every adsorbate crowds every other, and 4 in RPBE), though two of those were only a Cu precursor's own decomposition. The count stayed at 13 until more of nitrogen's steps were added, which made it 14, but that came after these results had been seen, so the gain is no test. It grew the metal in just 2 of 12 more that had been set aside as poorer tests. It grew a conducting nitride in 2 of 10 that did, and only from 450 °C. Of 28 that gave an oxide, another nitride or nothing, it wrongly grew the conductor in 11 (4 with that crowding), and nothing in 14. With O₂ or O₃ as the only co-reactant, all 12 processes of Co, Cu, Ni and W really gave oxides, but it gave the metal in 7. It was off by a mean 122 K (23% of the absolute temperature; +89 K with its sign) in 11 lowest reported temperatures of growth, most of all on the nitrides, against 79 K for guessing their median. In 11 temperatures of decomposition, many only bounds and none on Cu or Ni, it was off by 264 K (51%; +264 K), or 135 K (26%; +84 K) with graphite, against 66 K. Those figures count as 650 °C the 2 that didn't grow below that, and the 7 that didn't decompose (1 with graphite)."], "members": [{"member": "Mo((CH3)3CN)2(N(CH3)2)2", "note": "No temperature can be given in RPBE. Any metal from the precursor by itself grows at this compound face's rates, though it would soon cover the face, so such growth may be false. The precursor's carbon has no sink in the model's main runs, so any that stays shuts the face, and limits the growth by assumption. A lack of deposition by the precursor alone, or a window's upper end, is therefore no sign that it's stable. In the other limit, if its carbon can also become graphite with no barrier, which may be too easy, the precursor alone first goes on depositing at 550 °C in rev-vdW-DF2. Only bare C atoms and chains become graphite, so any other fragments can jam the face, and delay that by over 100 K. Near or below the simulated amounts of N*, DFT's layers rebuild the face or react, so their saturation is unsure, and a real face may go on reacting.", "r²SCAN+rVV10": 923.0}, {"member": "Mo(C6H6)2", "note": "No temperature can be given in RPBE. The precursor's carbon has no sink in the model's main runs, so any that stays shuts the face, and limits the growth by assumption. A lack of deposition by the precursor alone, or a window's upper end, is therefore no sign that it's stable. In the other limit, if its carbon can also become graphite with no barrier, which may be too easy, the precursor alone first goes on depositing at 525 °C in rev-vdW-DF2. Only bare C atoms and chains become graphite, so any other fragments can jam the face, and delay that by over 100 K."}, {"member": "Mo(CO)6", "note": "No temperature can be given in rev-vdW-DF2, r²SCAN+rVV10, optB88-vdW and RPBE. The precursor's carbon has no sink in the model's main runs, so any that stays shuts the face, and limits the growth by assumption. A lack of deposition by the precursor alone, or a window's upper end, is therefore no sign that it's stable. In the other limit, if its carbon can also become graphite with no barrier, which may be too easy, the precursor alone still stops up to 650 °C in rev-vdW-DF2. Other residues, or fragments that don't reach bare C, can still shut the face, so that is no sign of stability either."}, {"member": "Mo(N(CH3)2)4", "note": "No temperature can be given in RPBE. Perhaps lower in rev-vdW-DF2 and optB88-vdW. Any metal from the precursor by itself grows at this compound face's rates, though it would soon cover the face, so such growth may be false. The precursor's carbon has no sink in the model's main runs, so any that stays shuts the face, and limits the growth by assumption. A lack of deposition by the precursor alone, or a window's upper end, is therefore no sign that it's stable. In the other limit, if its carbon can also become graphite with no barrier, which may be too easy, the precursor alone first goes on depositing at 50 °C in rev-vdW-DF2. Only bare C atoms and chains become graphite, so any other fragments can jam the face, and delay that by over 100 K. Near or below the simulated amounts of N*, DFT's layers rebuild the face or react, so their saturation is unsure, and a real face may go on reacting.", "rev-vdW-DF2": 323.0, "optB88-vdW": 323.0}, {"member": "MoH2Cp2", "note": "No temperature can be given in RPBE. Any metal from the precursor by itself grows at this compound face's rates, though it would soon cover the face, so such growth may be false. The precursor's carbon has no sink in the model's main runs, so any that stays shuts the face, and limits the growth by assumption. A lack of deposition by the precursor alone, or a window's upper end, is therefore no sign that it's stable. In the other limit, if its carbon can also become graphite with no barrier, which may be too easy, the precursor alone first goes on depositing at 450 °C in rev-vdW-DF2. Only bare C atoms and chains become graphite, so any other fragments can jam the face, and delay that by over 100 K. Near or below the simulated amounts of Mo(Cp)*, DFT's layers rebuild the face or react, so their saturation is unsure, and a real face may go on reacting.", "optB88-vdW": 698.0}]}, {"quantity": "the width of the film's window of self-limited growth up to 400 °C, in K (25 for each temperature in it)", "methods_and_checks": ["Our own mean-field simulations of thermal ALD on one face of the film, every 25 °C from 50 to 650 °C, with rate constants from plane-wave DFT: rev-vdW-DF2's structures and vibrations, and each functional's single points. Doses are 10 Pa of the precursor for 2 s and 100 Pa of each co-reactant for 10 s. optB88-vdW is close kin to rev-vdW-DF2, and RPBE has no dispersion, which can give a molecule a false barrier to landing. The model has only the film's own surface and buries free carbon only where a quantity says so, so it can miss the decomposition that ends a real window. It assumes that by-products never return, so that an uphill cycle can run, that a dose of Si or B limits itself, and that just one layer of a compound film can react in a cycle, and mixes freely. It also assumes that H and a co-reactant's own species don't crowd the precursor's, though in DFT's layers they do. Many windows rest on that, so a note gives rev-vdW-DF2's value with shared crowding where it differs. Each cycle has its own list of steps, whose choice can change a carbon-bearing precursor's growth hundreds of times, and decide whether there is any. A full layer can jam, since a step's products need their whole size in it, which can give a false lack of growth. Growth can be very sensitive to those sizes: making one residue 7% smaller cut one cycle's a hundredfold, and giving fragments that differ only in H their own sizes, in place of one, moved some onsets by over 200 K, in several functionals alike. Growth counts as the film's where it's near its composition, the precursor doesn't go on depositing with its residues, and no one foreign solid stays favoured, with over one atom a nm² of its foreign elements on the face, through all the doses (in unlimited growth, the precursor's) of the last cycle, or of most of the last ones where they swing. One usually is after some dose, so a real film may be impure. Growth doesn't count as self-limited where a longer dose of the precursor, or of a co-reactant with Al or Zn, was found to raise the deposit steeply, to several layers. All four functionals put every checked deposition from a halide, a carbonyl or RuO4 too far uphill, by about half of its enthalpy's mean size, so a lack of growth, or etching, may be false even where they agree. This model missed our pass mark against published processes (70% of each outcome right, and temperatures within 50 K, better than guessing their median and 75% in order). So did an earlier version, whose cases guided its changes. It ran at its own doses, on flat faces, and is fitted to no case, but wasn't built blind to any. Growth counted, self-limited or not, at any temperature that the paper tried, unless one foreign solid stayed favoured. The figures are rev-vdW-DF2's. Its new cases are too few for a pass. Of 6 processes that grew the metal, it grew it in 3, but all of those are just old cases with one more dose. In 6 that grew an oxide or a nitride, it grew no metal, but nothing else either. For 7 precursors, its temperatures of decomposition were a mean 219 K from the published ones (42% of the absolute temperature; +162 K with its sign), or 120 K (23%; +40 K) if their carbon can become graphite, against 85 K for guessing their median. Many of the published ones are only upper bounds, and one is disputed. On the old cases, which are no test of the changes, it grew the metal in 19 of the 24 that did (RPBE in 4, and rev-vdW-DF2 in 2 if every adsorbate crowds every other), and wrongly in 3 of the 11 that didn't. It was off by 78 K (16%; +58 K) in 18 lowest reported temperatures of growth, against 47 K for guessing, and by 267 K (50%; +255 K) in 8 of decomposition, or 126 K (24%; +37 K) with graphite, against 86 K. Temperatures outside 50 to 650 °C count as those ends, and without graphite 9 of the 15 precursors didn't decompose below 650 °C. Most of the processes that grew the metal burn the ligands of Ru, Rh or Ir, and none confirms the model's growth from a chloride, or of a silicide or an aluminide. The model also missed our pass mark on published processes for Co, Cu, Ni, Pt, W and four nitrides, with no silicide or aluminide among them. They were listed beforehand, but the model was then changed after runs on closely related cycles, and a few weren't calculated. In rev-vdW-DF2 it grew the metal in 13 of 15 that did (7 if every adsorbate crowds every other, and 4 in RPBE), though two of those were only a Cu precursor's own decomposition. The count stayed at 13 until more of nitrogen's steps were added, which made it 14, but that came after these results had been seen, so the gain is no test. It grew the metal in just 2 of 12 more that had been set aside as poorer tests. It grew a conducting nitride in 2 of 10 that did, and only from 450 °C. Of 28 that gave an oxide, another nitride or nothing, it wrongly grew the conductor in 11 (4 with that crowding), and nothing in 14. With O₂ or O₃ as the only co-reactant, all 12 processes of Co, Cu, Ni and W really gave oxides, but it gave the metal in 7. It was off by a mean 122 K (23% of the absolute temperature; +89 K with its sign) in 11 lowest reported temperatures of growth, most of all on the nitrides, against 79 K for guessing their median. In 11 temperatures of decomposition, many only bounds and none on Cu or Ni, it was off by 264 K (51%; +264 K), or 135 K (26%; +84 K) with graphite, against 66 K. Those figures count as 650 °C the 2 that didn't grow below that, and the 7 that didn't decompose (1 with graphite)."], "members": [{"member": "Mo((CH3)3CN)2(N(CH3)2)2", "note": "Any metal from the precursor by itself grows at this compound face's rates, though it would soon cover the face, so such growth may be false. The precursor's carbon has no sink in the model's main runs, so any that stays shuts the face, and limits the growth by assumption. A lack of deposition by the precursor alone, or a window's upper end, is therefore no sign that it's stable. In the other limit, if its carbon can also become graphite with no barrier, which may be too easy, the precursor alone first goes on depositing at 550 °C in rev-vdW-DF2. Only bare C atoms and chains become graphite, so any other fragments can jam the face, and delay that by over 100 K. At 225 °C in r²SCAN+rVV10 the cycles don't settle, but swing, and their mean is given. Such swings need the model's uniform layer, and may not be real. Near or below the simulated amounts of N*, DFT's layers rebuild the face or react, so their saturation is unsure, and a real face may go on reacting.", "rev-vdW-DF2": 0.0, "r²SCAN+rVV10": 0.0, "optB88-vdW": 0.0, "RPBE": 0.0}, {"member": "Mo(C6H6)2", "note": "The precursor's carbon has no sink in the model's main runs, so any that stays shuts the face, and limits the growth by assumption. A lack of deposition by the precursor alone, or a window's upper end, is therefore no sign that it's stable. In the other limit, if its carbon can also become graphite with no barrier, which may be too easy, the precursor alone first goes on depositing at 525 °C in rev-vdW-DF2. Only bare C atoms and chains become graphite, so any other fragments can jam the face, and delay that by over 100 K. ", "rev-vdW-DF2": 0.0, "r²SCAN+rVV10": 0.0, "optB88-vdW": 0.0, "RPBE": 0.0}, {"member": "Mo(CO)6", "note": "The precursor's carbon has no sink in the model's main runs, so any that stays shuts the face, and limits the growth by assumption. A lack of deposition by the precursor alone, or a window's upper end, is therefore no sign that it's stable. In the other limit, if its carbon can also become graphite with no barrier, which may be too easy, the precursor alone still stops up to 650 °C in rev-vdW-DF2. Other residues, or fragments that don't reach bare C, can still shut the face, so that is no sign of stability either.", "rev-vdW-DF2": 0.0, "r²SCAN+rVV10": 0.0, "optB88-vdW": 0.0, "RPBE": 0.0}, {"member": "Mo(N(CH3)2)4", "note": "Any metal from the precursor by itself grows at this compound face's rates, though it would soon cover the face, so such growth may be false. The precursor's carbon has no sink in the model's main runs, so any that stays shuts the face, and limits the growth by assumption. A lack of deposition by the precursor alone, or a window's upper end, is therefore no sign that it's stable. In the other limit, if its carbon can also become graphite with no barrier, which may be too easy, the precursor alone first goes on depositing at 50 °C in rev-vdW-DF2. Only bare C atoms and chains become graphite, so any other fragments can jam the face, and delay that by over 100 K. Near or below the simulated amounts of N*, DFT's layers rebuild the face or react, so their saturation is unsure, and a real face may go on reacting.", "rev-vdW-DF2": 0.0, "r²SCAN+rVV10": 0.0, "optB88-vdW": 0.0, "RPBE": 0.0}, {"member": "Mo(PF3)6", "rev-vdW-DF2": 0.0, "r²SCAN+rVV10": 0.0, "optB88-vdW": 0.0, "RPBE": 0.0}, {"member": "MoBr4", "note": "With shared crowding, 125 K. The model keeps such atoms on top, for another dose to remove, so a real film may be less pure, or that solid. Any metal from the precursor by itself grows at this compound face's rates, though it would soon cover the face, so such growth may be false. MoBr3 leaves as fast as its vapour pressure in the model allows at 400 °C in r²SCAN+rVV10. That rate is an upper bound, and the pressure can be several powers of ten off, so any etching, onset or end of growth there is unsure. At 75 °C in optB88-vdW, where no growth is given, Mo starts to deposit within 200 more cycles, though perhaps not as the pure film. A functional was run so long at one temperature at most, so growth may start late at others too. Such swings need the model's uniform layer, and may not be real. In rev-vdW-DF2 at 100 to 400 °C a dose converts or removes nearly all of the main solid in the one layer within reach, so with a deeper reach it might go on. Near or below the simulated amounts of Br*, DFT's layers rebuild the face or react, so their saturation is unsure, and a real face may go on reacting.", "rev-vdW-DF2": 225.0, "RPBE": 0.0}, {"member": "MoCl4", "note": "With shared crowding, 175 K. The model keeps such atoms on top, for another dose to remove, so a real film may be less pure, or that solid. Near or below the simulated amounts of Cl*, DFT's layers rebuild the face or react, so their saturation is unsure, and a real face may go on reacting.", "RPBE": 0.0}, {"member": "MoCl5", "note": "MoCl4 leaves as fast as its vapour pressure in the model allows at 75 °C in optB88-vdW. That rate is an upper bound, and the pressure can be several powers of ten off, so any etching, onset or end of growth there is unsure. In rev-vdW-DF2 at 75 to 400 °C a dose converts or removes nearly all of the main solid in the one layer within reach, so with a deeper reach it might go on. Near or below the simulated amounts of Cl*, DFT's layers rebuild the face or react, so their saturation is unsure, and a real face may go on reacting.", "rev-vdW-DF2": 0.0, "r²SCAN+rVV10": 0.0, "optB88-vdW": 0.0, "RPBE": 0.0}, {"member": "MoF5", "note": "With shared crowding, 75 K. That rate is an upper bound, and the pressure can be several powers of ten off, so any etching, onset or end of growth there is unsure. In rev-vdW-DF2 at 125 to 400 °C a dose converts or removes nearly all of the main solid in the one layer within reach, so with a deeper reach it might go on. Near or below the simulated amounts of F*, DFT's layers rebuild the face or react, so their saturation is unsure, and a real face may go on reacting.", "RPBE": 0.0}, {"member": "MoF6", "note": "With shared crowding, 125 K. That rate is an upper bound, and the pressure can be several powers of ten off, so any etching, onset or end of growth there is unsure. Near or below the simulated amounts of F*, DFT's layers rebuild the face or react, so their saturation is unsure, and a real face may go on reacting.", "r²SCAN+rVV10": 275.0, "RPBE": 0.0}, {"member": "MoH2Cp2", "note": "Any metal from the precursor by itself grows at this compound face's rates, though it would soon cover the face, so such growth may be false. The precursor's carbon has no sink in the model's main runs, so any that stays shuts the face, and limits the growth by assumption. A lack of deposition by the precursor alone, or a window's upper end, is therefore no sign that it's stable. In the other limit, if its carbon can also become graphite with no barrier, which may be too easy, the precursor alone first goes on depositing at 450 °C in rev-vdW-DF2. Only bare C atoms and chains become graphite, so any other fragments can jam the face, and delay that by over 100 K. Near or below the simulated amounts of Mo(Cp)*, DFT's layers rebuild the face or react, so their saturation is unsure, and a real face may go on reacting.", "rev-vdW-DF2": 0.0, "r²SCAN+rVV10": 0.0, "optB88-vdW": 0.0, "RPBE": 0.0}, {"member": "MoI4", "note": "With shared crowding, 0 K. At 175 °C rev-vdW-DF2 favours solid MoI2 after MoI4, by 0.13 eV an atom. The model keeps such atoms on top, for another dose to remove, so a real film may be less pure, or that solid. Any metal from the precursor by itself grows at this compound face's rates, though it would soon cover the face, so such growth may be false. MoI3 leaves as fast as its vapour pressure in the model allows at 425 °C in r²SCAN+rVV10. That rate is an upper bound, and the pressure can be several powers of ten off, so any etching, onset or end of growth there is unsure. In rev-vdW-DF2 MoI4's dose is over 10,000 times its vapour pressure at 50 to 75 °C, so it would probably just condense there. The model doesn't let it, so any growth there may be false. Such swings need the model's uniform layer, and may not be real. Whether the film grows up to 400 °C in rev-vdW-DF2 is reversed if a metal atom can join or leave the film with one halogen, as at a kink. Near or below the simulated amounts of I*, DFT's layers rebuild the face or react, so their saturation is unsure, and a real face may go on reacting.", "r²SCAN+rVV10": 0.0, "optB88-vdW": 50.0, "RPBE": 0.0}, {"member": "MoO2Br2", "note": "MoOBr3 or SiO leaves as fast as its vapour pressure in the model allows at 550 to 650 °C in rev-vdW-DF2; 75 and 550 to 650 °C in optB88-vdW; 425 to 475 °C in RPBE. That rate is an upper bound, and the pressure can be several powers of ten off, so any etching, onset or end of growth there is unsure. Near or below the simulated amounts of O*, DFT's layers rebuild the face or react, so their saturation is unsure, and a real face may go on reacting.", "rev-vdW-DF2": 0.0, "r²SCAN+rVV10": 0.0, "optB88-vdW": 0.0, "RPBE": 0.0}, {"member": "MoO2Cl2", "note": "SiO leaves as fast as its vapour pressure in the model allows at 550 to 650 °C in rev-vdW-DF2; 550 to 650 °C in optB88-vdW; 425 to 475 °C in RPBE. That rate is an upper bound, and the pressure can be several powers of ten off, so any etching, onset or end of growth there is unsure. Near or below the simulated amounts of O*, DFT's layers rebuild the face or react, so their saturation is unsure, and a real face may go on reacting.", "rev-vdW-DF2": 0.0, "r²SCAN+rVV10": 0.0, "optB88-vdW": 0.0, "RPBE": 0.0}, {"member": "MoOCl4", "note": "With shared crowding, 0 K. At 400 °C rev-vdW-DF2 favours solid SiO2 after Si2H6, by 0.73 eV an atom. The model keeps such atoms on top, for another dose to remove, so a real film may be less pure, or that solid. MoOCl3 or SiO leaves as fast as its vapour pressure in the model allows at 550 to 650 °C in rev-vdW-DF2; 50 and 550 to 650 °C in optB88-vdW. That rate is an upper bound, and the pressure can be several powers of ten off, so any etching, onset or end of growth there is unsure. Whether the film grows up to 400 °C in rev-vdW-DF2 is reversed if a metal atom can join or leave the film with one halogen, as at a kink. In rev-vdW-DF2 at 75 to 400 °C a dose converts or removes nearly all of the main solid in the one layer within reach, so with a deeper reach it might go on. Near or below the simulated amounts of Cl* and O*, DFT's layers rebuild the face or react, so their saturation is unsure, and a real face may go on reacting.", "r²SCAN+rVV10": 0.0, "optB88-vdW": 50.0, "RPBE": 0.0}]}]}